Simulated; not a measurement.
{"formula": "Cu7AlSe8", "space_group": "C2", "property": "plasma frequency and Fermi velocity", "method": {"name": "r²SCAN", "program": "The DFT code and BoltzTraP2 26.3.1", "known_error": "In our tests on 28 metals, its plasma frequencies missed the measured ones by 13% in the median and were mostly too high, most of all in the magnets Fe and FeSn, at 1.7 and 2.6 times the measured."}, "notes": ["BoltzTraP2 interpolated the bands from 3727 irreducible k-points. The sums over the Fermi surface are at 300 K, without spin–orbit coupling. The plasma frequency is Drude's, unscreened. All electrons are taken to have one mean free path λ, which isn't calculated. Correlations that make electrons heavier are left out."], "structure": {"cell": {"a": 12.299, "b": 5.445, "c": 10.95, "beta": 116.42}, "sites": [["Cu", "2a", 0, 0, 0], ["Cu", "4c", -0.0007, 0.5099, 0.2474], ["Cu", "4c", 0.2484, 0.0234, 0.3729], ["Cu", "4c", 0.2498, 0.4975, 0.1249], ["Al", "2b", 0, 0.0145, 0.5], ["Se", "4c", 0.1207, 0.2583, 0.1832], ["Se", "4c", 0.1266, 0.755, 0.9402], ["Se", "4c", 0.1287, 0.2631, 0.6912], ["Se", "4c", 0.1253, 0.7621, 0.4347]], "relaxed_in": "r²SCAN", "starting_structure": "a guess, made by putting other elements into another crystal's structure, and relaxing or resizing it with learned potentials"}, "values": {"plasma_frequency_eV": 2.89, "rms_fermi_velocity_1e5_m_per_s": 3.06, "resistivity_times_mean_free_path_1e-16_ohm_m2": 20.6, "lowest_plasma_frequency_eV": 2.57, "highest_plasma_frequency_eV": 3.24, "resistivity_times_mean_free_path_along_best_axis_1e-16_ohm_m2": 18.5, "resistivity_times_mean_free_path_along_worst_axis_1e-16_ohm_m2": 23.8}, "ground_state": {"method": "r²SCAN", "program": "dft", "energy_above_hull_meV_per_atom": 7, "magnetic_order": "none"}, "notes_on_the_results": {"notes": ["The plasma frequency is 3.24 eV at 4° from a, 2.81 along b and 2.57 at 4° from the normal to the ab plane, with a root mean square of 2.89. On their own k-mesh, these sums have 0.70 states per eV and atom at the Fermi level.", "The resistivity times λ is 18.5 × 10⁻¹⁶ Ω m² at 7° from a, 20.3 along b and 23.8 at 7° from the normal to the ab plane, with a harmonic mean of 20.6."]}, "run_times": {"this_property": ["r²SCAN single point with band energies, 14 runs (16 atoms, 144 k-points): from 29 s (bands at 69 k-points) to 3.0 min (bands at 746 k-points) on 16 vCPUs (AMD EPYC), summing to 25 min.", "BoltzTraP2, band interpolation and Boltzmann transport, 4 runs (16 atoms, 8 bands): from 2 s (202 irreducible k-points) to 12 s (1,357 irreducible k-points) on 4 vCPUs (AMD EPYC), summing to 21 s.", "BoltzTraP2, band interpolation and Boltzmann transport (16 atoms, 8 bands, 3,727 irreducible k-points): 24 s on 32 vCPUs (AMD EPYC).", "Together these used 7.0 vCPU-hours."]}}